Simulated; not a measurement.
{"subject": "Diffusion of Si along the Σ3 (111)[1-10] symmetric tilt boundary of Mo (bcc)", "series": ["Solutes and the host's own atoms diffusing along the Σ3 (111)[1-10] symmetric tilt boundary of Mo (bcc), in which the moving element changes", "Diffusion of Si along grain boundaries of Mo (bcc), in which the boundary changes", "Diffusion of Si along the Σ3 (111)[1-10] symmetric tilt boundary of metals, in which the host changes"], "method": "Plane-wave PAW r²SCAN, at a cutoff of 450 eV, with no spin–orbit coupling, zero-point energy, tunnelling or entropy. The periodic cell has 120 sites and one defect, 8.9 Å from its images. Its size is fixed, as are the atoms at its second boundary, 13.9 Å away. The perfect crystal's cell has 128 sites, and meshes that are about as dense. A learned potential proposed the defect's forms and the hops between them, some of several atoms at once, within about 4.5 Å of the boundary. An optimiser of ours then relaxed on r²SCAN's forces the forms that might be lowest, and the forms and saddles of the lowest routes, aiming at 0.03 eV/Å, on 6 k-points and with a Gaussian smearing of 0.25 eV. Those runs had no spin. Hops in which atoms pass from site to site in a ring round the cell were left out. Each relaxed hop was traced from end to end, in steps that move no atom by more than about 1 Å, so a short one may have no points but its ends and its top. No frequencies were calculated. Each energy is a single point on 30 k-points, with a search for lower electronic states, extrapolated from a smearing of 0.15 eV. There the program solves a few k-points and interpolates to the rest, and the search's trials take a coarser mesh. The other methods are such single points on r²SCAN's deciding structures, on 30 k-points, scaled to their own volume of Mo: PBEsol (300 eV, lengths × 0.9932) and RPBE (300 eV, lengths × 1.008). Lengths, charges and moments are r²SCAN's. A route is a chain of hops that carries Si on without end, at least partly along the named direction, and its migration barrier is its highest point over that defect's lowest form. A guest and its vacancy or extra atom travel together, within about half the cell's width, so routes on which they part are left out. Each activation energy counts from the lowest state in its own cell, so where the boundary binds the mover it can have a higher one than the crystal and still carry more. An activation energy adds the cost of forming that defect from the lowest state of Si in the same cell, with the host's atoms taken from or given to the perfect crystal.", "known_errors": "In random cases without a gap, a second search, twice as hard and on another potential, changed the easiest direction's value by 0.03 eV on average (2% of the mean value), and by over 0.1 eV in 4 of 32, and the other direction's by 0.02 eV on average (1% of the mean value), and by over 0.1 eV in 3 of 32. In tests, mostly of metals' grain boundaries, a new search in a cell of about twice the area changed the easiest direction's value by 0.15 eV on average (8% of the mean value), and by over 0.1 eV in 7 of 12, and the other direction's by 0.13 eV on average (6% of the mean value), and by over 0.1 eV in 3 of 11. One ordered boundary or interface at 0 K isn't a real one, which is more disordered and has many routes.", "lab_check": "This sort missed its lab check, of activation energies in metals. Differences between guests in one metal were off by 0.41 eV, or 148% of their measured size. Differences between metals' self-diffusion were off by 0.50 eV, or 54% of their measured size. Most guests' measurements are of the triple product, which includes segregation, and were compared with the route's top over the guest in the perfect crystal. The median of three of our higher-energy boundaries stood for a polycrystal. Each was taken in its easiest direction, though a real polycrystal needs the harder ones too.", "clean_boundary": {"method": "r²SCAN", "crystal": "bcc", "sigma": 3, "disorientation_deg": 60.0, "energy_J_m2": 2.026, "excess_volume_A": 0.26, "work_of_separation_J_m2": 4.41, "roomiest_hole_radius_A": 2.1, "roomiest_hole_radius_in_the_bulk_A": 1.76, "repeat_in_coincidence_cells": 1, "found_by": "A search of 2,861 trials on interatomic potentials, ranked by the learned PET-MAD, varied the grains' slide, the boundary's number of atoms and its repeat, at the crystal's composition. r²SCAN relaxed the lowest candidates, and this is the lowest of those that ended soundly, or the simplest that ties with it. Another form lies within 3% of its energy."}, "in_the_perfect_crystal": [{"defect": "Si on a site", "searched": {"PET-MAD": {"starts": 5, "forms": 1}, "r²SCAN": {"forms": 1}}, "forms": [{"form": "A", "Si": {"neighbours_A": {"Mo": [2.73, 2.74, 2.74, 2.74, 2.74, 2.74, 2.74, 2.74, 3.11, 3.11, 3.11, 3.11, 3.11, 3.11]}, "next_atom_beyond_those_A": 4.46, "Voronoi_volume_A3": 15.6, "from_the_nearest_Mo_site_A": 0.0, "Bader_charge_e": -0.56}, "over_the_lowest_form_eV": {"r²SCAN": 0.0}}], "lowest_form_over_the_lowest_state_of_Si_here_eV": {"r²SCAN": 0.0, "PBEsol": 0.0, "RPBE": 0.0}}, {"defect": "Si in place of Mo, with one Mo vacancy", "searched": {"PET-MAD": {"starts": 25, "forms": 6, "paths": 15}, "r²SCAN": {"forms": 2, "paths": 2}}, "forms": [{"form": "A", "Si": {"neighbours_A": {"Mo": [2.7, 2.7, 2.7, 2.76, 2.76, 2.76, 2.83, 3.02, 3.02, 3.02, 3.18, 3.18, 3.18]}, "next_atom_beyond_those_A": 4.35, "Voronoi_volume_A3": 17.2, "from_the_nearest_Mo_site_A": 0.11, "Bader_charge_e": -0.55}, "emptiest_Mo_site_before_it_was_emptied": {"neighbours_A": {"Mo": [2.73, 2.73, 2.73, 2.73, 2.73, 2.73, 2.73, 2.73, 3.15, 3.15, 3.15, 3.15, 3.15, 3.15]}, "next_atom_beyond_those_A": 4.46, "Voronoi_volume_A3": 15.6}, "nearest_atom_to_that_site_now_A": 2.62, "Si_to_that_A": 2.62, "over_the_lowest_form_eV": {"r²SCAN": 0.0}}, {"form": "B", "Si": {"neighbours_A": {"Mo": [2.72, 2.72, 2.72, 2.72, 2.74, 2.74, 2.74, 2.74, 3.1, 3.1, 3.1, 3.1, 3.13]}, "next_atom_beyond_those_A": 4.42, "Voronoi_volume_A3": 15.8, "from_the_nearest_Mo_site_A": 0.01, "Bader_charge_e": -0.62}, "emptiest_Mo_site_before_it_was_emptied": {"neighbours_A": {"Mo": [2.73, 2.73, 2.73, 2.73, 2.73, 2.73, 2.73, 2.73, 3.15, 3.15, 3.15, 3.15, 3.15, 3.15]}, "next_atom_beyond_those_A": 4.46, "Voronoi_volume_A3": 15.6}, "nearest_atom_to_that_site_now_A": 2.71, "Si_to_that_A": 3.14, "over_the_lowest_form_eV": {"r²SCAN": 0.19}}], "lowest_form_over_the_lowest_state_of_Si_here_eV": {"r²SCAN": 2.87, "PBEsol": 2.83, "RPBE": 2.6}, "main_hops": [{"hop": 1, "between_forms": ["A", "A"], "atoms_that_move_A": [["Si", 2.51]], "Si_at_the_top": {"neighbours_A": {"Mo": [2.61, 2.61, 2.61, 2.61, 2.61, 2.61]}, "next_atom_beyond_those_A": 3.41, "Voronoi_volume_A3": 18.9, "Bader_charge_e": -0.37}, "top_over_its_two_ends_eV": {"r²SCAN": [0.58, 0.58]}, "top_over_the_lowest_form_eV": {"r²SCAN": 0.58}}, {"hop": 2, "between_forms": ["A", "B"], "atoms_that_move_A": [["Mo", 2.66]], "Mo_at_the_top": {"neighbours_A": {"Mo": [2.62, 2.62, 2.69, 2.72, 2.72], "Si": [2.66]}, "next_atom_beyond_those_A": 3.2, "Voronoi_volume_A3": 19.2, "Bader_charge_e": 0.17}, "top_over_its_two_ends_eV": {"r²SCAN": [1.37, 1.17]}, "top_over_the_lowest_form_eV": {"r²SCAN": 1.37}}], "lowest_route_in_any_direction": {"hops_in_a_repeat": 5, "repeat_A": 2.74, "highest_hop": 2, "migration_barrier_eV": {"r²SCAN": 1.37, "PBEsol": 1.24, "RPBE": 1.19}}}, {"defect": "Si as an interstitial, or on a site beside an interstitial Mo atom", "not_calculated": "The learned potential put this defect's forms, and any routes that it found, over 1 eV above another's."}], "at_the_boundary": [{"defect": "Si on a site", "searched": {"PET-MAD": {"starts": 25, "forms": 9}, "r²SCAN": {"forms": 2}}, "forms": [{"form": "A", "Si": {"height_A": 1.37, "neighbours_A": {"Mo": [2.43, 2.48, 2.62, 2.62, 2.64, 2.77, 2.84, 2.9, 2.91, 2.94, 3.07]}, "next_atom_beyond_those_A": 4.01, "Voronoi_volume_A3": 14.7, "from_the_nearest_Mo_site_A": 0.16, "Bader_charge_e": -0.66}, "over_the_lowest_form_eV": {"r²SCAN": 0.0}}], "lowest_form_over_the_lowest_state_of_Si_here_eV": {"r²SCAN": 0.0, "PBEsol": 0.0, "RPBE": 0.0}}, {"defect": "Si in place of Mo, with one Mo vacancy", "not_calculated": "The learned potential put this defect's forms, and any routes that it found, over 1 eV above another's."}, {"defect": "Si as an interstitial, or on a site beside an interstitial Mo atom", "searched": {"PET-MAD": {"starts": 211, "forms": 79, "paths": 865}, "r²SCAN": {"forms": 9, "paths": 11, "further_tops_looked_at": 10}}, "forms": [{"form": "A", "Si": {"height_A": 2.71, "neighbours_A": {"Mo": [2.3, 2.3, 2.6, 2.6, 2.61, 2.79, 2.8, 2.83, 2.84, 2.9, 2.9]}, "next_atom_beyond_those_A": 3.87, "Voronoi_volume_A3": 13.4, "from_the_nearest_Mo_site_A": 0.8, "Bader_charge_e": -0.36}, "Mo_atom_farthest_off_a_site": {"height_A": 0.42, "neighbours_A": {"Si": [2.3], "Mo": [2.53, 2.68, 2.68, 2.69, 2.75, 2.77, 2.78, 3.02, 3.02, 3.02]}, "next_atom_beyond_those_A": 3.41, "Voronoi_volume_A3": 14.5, "from_the_nearest_Mo_site_A": 1.52}, "Si_to_that_A": 2.3, "host_atoms_well_off_their_sites": 4, "over_the_lowest_form_eV": {"r²SCAN": 0.0}}, {"form": "B", "Si": {"height_A": 0.01, "neighbours_A": {"Mo": [2.3, 2.3, 2.61, 2.61, 2.61, 2.79, 2.8, 2.83, 2.85, 2.9, 2.91]}, "next_atom_beyond_those_A": 3.87, "Voronoi_volume_A3": 13.4, "from_the_nearest_Mo_site_A": 1.92, "Bader_charge_e": -0.32}, "over_the_lowest_form_eV": {"r²SCAN": 0.12}}, {"form": "C", "Si": {"height_A": 2.69, "neighbours_A": {"Mo": [2.62, 2.64, 2.64, 2.86, 2.89, 2.9, 2.94, 3.02, 3.04, 3.07, 3.16, 3.19, 3.29]}, "next_atom_beyond_those_A": 3.69, "Voronoi_volume_A3": 17.4, "from_the_nearest_Mo_site_A": 0.4, "Bader_charge_e": -0.53}, "Mo_atom_farthest_off_a_site": {"height_A": 0.4, "neighbours_A": {"Mo": [2.34, 2.51, 2.65, 2.67, 2.71, 2.72, 2.81, 2.9, 2.98, 3.02]}, "next_atom_beyond_those_A": 3.05, "Voronoi_volume_A3": 14.6, "from_the_nearest_Mo_site_A": 1.55}, "Si_to_that_A": 3.69, "host_atoms_well_off_their_sites": 5, "over_the_lowest_form_eV": {"r²SCAN": 1.54}}, {"form": "D", "Si": {"height_A": 2.8, "neighbours_A": {"Mo": [2.62, 2.62, 2.65, 2.8, 2.92, 2.94, 2.94, 3.01, 3.08, 3.11, 3.13, 3.19, 3.25]}, "next_atom_beyond_those_A": 3.57, "Voronoi_volume_A3": 17.4, "from_the_nearest_Mo_site_A": 0.18, "Bader_charge_e": -0.52}, "Mo_atom_farthest_off_a_site": {"height_A": 0.37, "neighbours_A": {"Mo": [2.32, 2.49, 2.65, 2.66, 2.68, 2.71, 2.88, 2.91, 2.97, 3.02, 3.04]}, "next_atom_beyond_those_A": 3.36, "Voronoi_volume_A3": 14.6, "from_the_nearest_Mo_site_A": 1.57}, "Si_to_that_A": 3.88, "host_atoms_well_off_their_sites": 4, "over_the_lowest_form_eV": {"r²SCAN": 1.57}}], "lowest_form_over_the_lowest_state_of_Si_here_eV": {"r²SCAN": 0.11, "PBEsol": 0.17, "RPBE": 0.12}, "main_hops": [{"hop": 1, "between_forms": ["A", "C"], "atoms_that_move_A": [["Si", 2.38], ["Mo", 2.32]], "Si_at_the_top": {"height_A": 2.67, "neighbours_A": {"Mo": [2.45, 2.53, 2.58, 2.65, 2.7, 2.7, 2.71, 2.86, 3.01]}, "next_atom_beyond_those_A": 3.54, "Voronoi_volume_A3": 16.3, "Bader_charge_e": -0.47}, "top_over_its_two_ends_eV": {"r²SCAN": [1.84, 0.31]}, "top_over_the_lowest_form_eV": {"r²SCAN": 1.84}}, {"hop": 2, "between_forms": ["C", "A"], "atoms_that_move_A": [["Si", 2.5], ["Mo", 2.32]], "Si_at_the_top": {"height_A": 2.75, "neighbours_A": {"Mo": [2.45, 2.53, 2.59, 2.66, 2.69, 2.7, 2.72, 2.87, 2.99]}, "next_atom_beyond_those_A": 3.54, "Voronoi_volume_A3": 16.4, "Bader_charge_e": -0.47}, "top_over_its_two_ends_eV": {"r²SCAN": [0.32, 1.85]}, "top_over_the_lowest_form_eV": {"r²SCAN": 1.85}}], "lowest_route_along_[1-10]": {"hops_in_a_repeat": 2, "repeat_A": {"[1-10]": 2.23, "[11-2]": 3.86}, "highest_hop": 2, "migration_barrier_eV": {"r²SCAN": 1.85, "PBEsol": 1.8, "RPBE": 1.68}}, "lowest_route_along_[11-2]": {"hops_in_a_repeat": 2, "repeat_A": {"[1-10]": 2.23, "[11-2]": 3.86}, "highest_hop": 2, "migration_barrier_eV": {"r²SCAN": 1.85, "PBEsol": 1.8, "RPBE": 1.68}}}], "result": {"in the perfect crystal": {"carried_in_r²SCAN_by": "Si in place of Mo, with one Mo vacancy", "activation_energy_eV": {"r²SCAN": 4.24, "PBEsol": 4.07, "RPBE": 3.79}}, "along [1-10]": {"carried_in_r²SCAN_by": "Si as an interstitial, or on a site beside an interstitial Mo atom", "activation_energy_eV": {"r²SCAN": 1.97, "PBEsol": 1.97, "RPBE": 1.81}}, "along [11-2]": {"carried_in_r²SCAN_by": "Si as an interstitial, or on a site beside an interstitial Mo atom", "activation_energy_eV": {"r²SCAN": 1.97, "PBEsol": 1.97, "RPBE": 1.81}}, "segregation_energy_eV_negative_if_bound": {"r²SCAN": -0.96, "PBEsol": -0.81, "RPBE": -0.86}, "easiest_top_over_the_lowest_state_in_the_perfect_crystal_eV": {"r²SCAN": 1.01, "PBEsol": 1.16, "RPBE": 0.95}, "easiest_direction_less_the_perfect_crystal_eV": {"r²SCAN": -2.27, "PBEsol": -2.1, "RPBE": -1.98}, "agreement": "The methods agree on the sign. In r²SCAN, PBEsol and RPBE the activation energy is lower along the boundary. They span 0.29 eV, or 13% of the largest.", "with_the_segregation_energy_counted": {"about": "That difference plus the segregation energy is the change in the activation energy of the flux of Si, while it's dilute and in equilibrium with the perfect crystal. A strongly bound one soon fills its sites, and then gains less.", "easiest_direction_less_the_perfect_crystal_eV": {"r²SCAN": -3.23, "PBEsol": -2.91, "RPBE": -2.84}, "agreement": "The methods agree on the sign. In r²SCAN, PBEsol and RPBE that flux has a lower activation energy along the boundary. They span 0.39 eV, or 12% of the largest."}, "log10_rates": {"about": "The common logarithm of (kT/h) exp(−E/kT), per second, with that activation energy as E. The prefactor is assumed, and entropies and correlation are left out, so it may be off by a few powers of ten.", "at_100_C": {"easiest direction": {"r²SCAN": -13.7, "PBEsol": -13.7, "RPBE": -11.6, "spread": 2.1}, "perfect crystal": {"r²SCAN": -44.4, "PBEsol": -42.1, "RPBE": -38.3, "spread": 6.1}}, "at_400_C": {"easiest direction": {"r²SCAN": -1.6, "PBEsol": -1.6, "RPBE": -0.4, "spread": 1.2}, "perfect crystal": {"r²SCAN": -18.6, "PBEsol": -17.3, "RPBE": -15.2, "spread": 3.4}}}}, "structures": {"of": "Si as an interstitial, or on a site beside an interstitial Mo atom, at the boundary, relaxed in r²SCAN", "cell_A": [[8.9117, 0.0, 0.0], [4.4559, 7.7178, 0.0], [0.0, 0.0, 27.8113]], "boundary_at_z_A": 13.91, "symbols": "Mo Mo Mo Mo Mo Mo Mo Mo Mo Mo Mo Mo Mo Mo Mo Mo Mo Mo Mo Mo Mo Mo Mo Mo Mo Mo Mo Mo Mo Mo Mo Mo Mo Mo Mo Mo Mo Mo Mo Mo Mo Mo Mo Mo Mo Mo Mo Mo Mo Mo Mo Mo Mo Mo Mo Mo Mo Mo Mo Mo Mo Mo Mo Mo Mo Mo Mo Mo Mo Mo Mo Mo Mo Mo Mo Mo Mo Mo Mo Mo Mo Mo Mo Mo Mo Mo Mo Mo Mo Mo Mo Mo Mo Mo Mo Mo Mo Mo Mo Mo Mo Mo Mo Mo Mo Mo Mo Mo Mo Mo Mo Mo Mo Mo Mo Mo Mo Mo Mo Mo Si", "lowest_form_A": [[3.34, 1.93, 0.01], [1.06, 0.78, 1.22], [5.52, 3.34, 1.92], [5.62, 3.09, 25.91], [1.17, 0.51, 26.6], [5.57, 5.79, 0.01], [3.29, 4.64, 1.22], [7.74, 7.2, 1.92], [7.85, 6.95, 25.91], [3.4, 4.37, 26.6], [7.8, 1.93, 0.01], [5.51, 0.78, 1.22], [9.97, 3.34, 1.92], [10.08, 3.09, 25.91], [5.63, 0.51, 26.6], [10.03, 5.79, 0.01], [7.74, 4.64, 1.22], [12.2, 7.2, 1.92], [12.31, 6.95, 25.91], [7.85, 4.37, 26.6], [3.29, 2.06, 2.84], [1.06, 0.76, 3.77], [5.52, 3.34, 4.65], [3.29, 2.04, 5.56], [1.07, 0.75, 6.47], [5.53, 3.32, 7.36], [3.3, 2.03, 8.27], [1.07, 0.74, 9.17], [5.53, 3.32, 10.07], [3.3, 2.02, 10.98], [1.08, 0.72, 11.9], [5.54, 3.32, 12.77], [3.31, 4.56, 14.67], [5.54, 3.26, 15.39], [1.09, 0.71, 14.66], [3.28, 2.02, 13.69], [5.61, 3.12, 17.88], [1.16, 0.56, 18.57], [3.35, 1.85, 19.55], [5.62, 3.14, 20.47], [1.16, 0.53, 21.33], [3.39, 1.82, 22.27], [5.62, 3.11, 23.17], [1.16, 0.53, 24.05], [3.4, 1.8, 24.98], [5.52, 5.92, 2.84], [3.29, 4.62, 3.77], [7.75, 7.19, 4.65], [5.52, 5.9, 5.55], [3.3, 4.61, 6.47], [7.75, 7.18, 7.36], [5.53, 5.89, 8.27], [3.3, 4.6, 9.17], [7.75, 7.16, 10.07], [5.53, 5.88, 10.99], [3.31, 4.59, 11.9], [7.75, 7.14, 12.77], [5.54, 5.86, 13.76], [7.79, 7.14, 15.38], [3.32, 1.94, 16.61], [5.58, 5.78, 16.62], [7.85, 7.0, 17.86], [3.38, 4.42, 18.58], [5.61, 5.7, 19.48], [7.82, 6.96, 20.46], [3.4, 4.4, 21.33], [5.62, 5.68, 22.26], [7.84, 6.95, 23.17], [3.39, 4.39, 24.05], [5.63, 5.66, 24.99], [7.74, 2.06, 2.84], [5.52, 0.76, 3.77], [9.98, 3.34, 4.65], [7.75, 2.04, 5.56], [5.52, 0.75, 6.47], [9.98, 3.32, 7.37], [7.76, 2.03, 8.27], [5.53, 0.74, 9.15], [9.99, 3.31, 10.08], [7.76, 2.02, 10.98], [5.54, 0.73, 11.8], [9.99, 3.29, 12.79], [7.8, 2.02, 13.69], [10.0, 3.27, 15.39], [5.54, 0.72, 14.32], [7.83, 1.93, 16.62], [10.06, 3.14, 17.85], [5.62, 0.54, 18.91], [7.88, 1.85, 19.55], [10.07, 3.12, 20.44], [5.62, 0.53, 21.44], [7.86, 1.82, 22.27], [10.08, 3.1, 23.16], [5.62, 0.53, 24.06], [7.86, 1.8, 24.98], [9.97, 5.92, 2.84], [7.75, 4.62, 3.77], [12.2, 7.19, 4.65], [9.98, 5.9, 5.56], [7.75, 4.61, 6.47], [12.21, 7.18, 7.36], [9.98, 5.88, 8.27], [7.76, 4.6, 9.17], [12.22, 7.16, 10.07], [9.99, 5.87, 10.98], [7.76, 4.59, 11.9], [12.24, 7.14, 12.77], [9.99, 5.82, 13.68], [12.22, 7.14, 15.36], [7.77, 4.56, 14.67], [10.04, 5.74, 16.62], [12.28, 7.0, 17.84], [7.84, 4.42, 18.58], [10.07, 5.66, 19.55], [12.32, 6.96, 20.46], [7.84, 4.4, 21.33], [10.08, 5.67, 22.26], [12.31, 6.95, 23.17], [7.85, 4.39, 24.05], [10.08, 5.66, 24.98], [5.57, 0.63, 16.62]], "top_of_the_easiest_route_A": [[3.34, 1.93, 0.01], [1.06, 0.78, 1.22], [5.52, 3.34, 1.92], [5.62, 3.09, 25.91], [1.17, 0.51, 26.6], [5.57, 5.79, 0.01], [3.29, 4.64, 1.22], [7.74, 7.2, 1.92], [7.85, 6.95, 25.91], [3.4, 4.37, 26.6], [7.8, 1.93, 0.01], [5.51, 0.78, 1.22], [9.97, 3.34, 1.92], [10.08, 3.09, 25.91], [5.63, 0.51, 26.6], [10.03, 5.79, 0.01], [7.74, 4.64, 1.22], [12.2, 7.2, 1.92], [12.31, 6.95, 25.91], [7.85, 4.37, 26.6], [3.29, 2.06, 2.84], [1.06, 0.76, 3.77], [5.52, 3.33, 4.65], [3.29, 2.04, 5.56], [1.06, 0.75, 6.47], [5.52, 3.32, 7.36], [3.3, 2.03, 8.26], [1.07, 0.74, 9.17], [5.52, 3.3, 10.08], [3.3, 2.01, 10.97], [1.08, 0.73, 11.9], [5.52, 3.26, 12.76], [3.37, 4.56, 14.59], [5.58, 3.3, 15.38], [1.08, 0.71, 14.65], [3.34, 2.02, 13.69], [5.64, 3.17, 17.86], [1.16, 0.6, 18.61], [3.42, 1.85, 19.54], [5.6, 3.09, 20.48], [1.17, 0.55, 21.35], [3.39, 1.81, 22.27], [5.62, 3.09, 23.16], [1.17, 0.53, 24.05], [3.4, 1.8, 24.99], [5.52, 5.92, 2.84], [3.29, 4.62, 3.77], [7.75, 7.19, 4.65], [5.52, 5.9, 5.56], [3.29, 4.61, 6.47], [7.75, 7.18, 7.37], [5.52, 5.88, 8.27], [3.3, 4.6, 9.17], [7.76, 7.17, 10.07], [5.52, 5.88, 10.97], [3.29, 4.59, 11.9], [7.76, 7.16, 12.77], [5.51, 5.89, 13.68], [7.71, 7.24, 15.36], [3.42, 1.97, 16.61], [5.61, 5.75, 16.64], [7.76, 7.13, 17.9], [3.45, 4.41, 18.66], [5.6, 5.73, 19.57], [7.85, 6.99, 20.47], [3.38, 4.41, 21.34], [5.62, 5.68, 22.27], [7.85, 6.96, 23.17], [3.39, 4.39, 24.05], [5.63, 5.66, 24.98], [7.74, 2.06, 2.84], [5.52, 0.76, 3.77], [9.98, 3.33, 4.65], [7.75, 2.04, 5.56], [5.52, 0.75, 6.47], [9.98, 3.32, 7.37], [7.75, 2.03, 8.27], [5.53, 0.73, 9.17], [9.99, 3.3, 10.07], [7.76, 2.01, 10.97], [5.53, 0.7, 11.91], [9.99, 3.28, 12.76], [7.77, 1.97, 13.69], [10.07, 3.21, 15.33], [5.54, 0.74, 14.66], [7.81, 2.0, 16.61], [10.12, 3.1, 17.88], [5.62, 0.59, 18.55], [7.85, 1.81, 19.54], [10.08, 3.12, 20.47], [5.62, 0.52, 21.32], [7.85, 1.81, 22.27], [10.09, 3.1, 23.17], [5.62, 0.53, 24.05], [7.85, 1.8, 24.98], [9.97, 5.92, 2.84], [7.75, 4.62, 3.77], [12.2, 7.19, 4.65], [9.98, 5.9, 5.56], [7.75, 4.61, 6.47], [12.21, 7.18, 7.37], [9.98, 5.88, 8.27], [7.76, 4.6, 9.16], [12.21, 7.16, 10.08], [9.99, 5.88, 11.0], [7.76, 4.59, 11.83], [12.21, 7.15, 12.79], [9.99, 5.88, 13.83], [12.25, 7.18, 15.38], [7.7, 4.54, 14.38], [8.45, 4.98, 16.62], [12.37, 7.05, 17.87], [7.78, 4.37, 18.86], [10.07, 5.72, 19.4], [12.3, 6.99, 20.45], [7.86, 4.4, 21.41], [10.08, 5.68, 22.24], [12.31, 6.96, 23.16], [7.85, 4.39, 24.05], [10.08, 5.66, 24.98], [6.4, -2.3, 16.66]]}, "run_times": ["search for forms and paths on the learned potential PET-MAD, 21 runs (120 to 129 atoms): 3 to 3,195 s each on 8 vCPUs (AMD EPYC, Intel Xeon).", "search for forms and paths on the learned potential PET-MAD, 2 runs (119 to 121 atoms): 1,240 to 3,939 s each on 16 vCPUs (AMD EPYC).", "r²SCAN relaxations of forms, paths and saddles in the DFT code, 40 runs (120 to 128 atoms): 241 to 3,759 s each on 8 vCPUs (AMD EPYC, Intel Xeon).", "r²SCAN single point, with a search for lower electronic states, in the DFT code, 14 runs (120 to 128 atoms): 33 to 66 s each on one H100.", "PBEsol stresses of the perfect crystal, for its lattice, in the DFT code (1 atoms): 5 s on 16 vCPUs (AMD EPYC).", "PBEsol single point, with a search for lower electronic states, in the DFT code, 9 runs (120 to 128 atoms): 19 to 34 s each on one H100.", "RPBE stresses of the perfect crystal, for its lattice, in the DFT code (1 atoms): 4 s on 16 vCPUs (AMD EPYC).", "RPBE single point, with a search for lower electronic states, in the DFT code, 9 runs (120 to 128 atoms): 15 to 37 s each on one H100.", "r²SCAN single point, with a search for lower electronic states, in the DFT code, 2 runs (120 to 128 atoms): 265 to 537 s each on 16 vCPUs (AMD EPYC).", "PBEsol single point, with a search for lower electronic states, in the DFT code, 2 runs (120 to 128 atoms): 143 to 201 s each on 16 vCPUs (AMD EPYC).", "RPBE single point, with a search for lower electronic states, in the DFT code, 2 runs (120 to 128 atoms): 108 to 193 s each on 16 vCPUs (AMD EPYC)."]}